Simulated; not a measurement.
{"formula": "BaSc4Al5", "space_group": "P4/mmm", "property": "plasma frequency and Fermi velocity", "method": {"name": "r²SCAN", "program": "The DFT code and BoltzTraP2 26.3.1", "known_error": "In our tests on 28 metals, its plasma frequencies missed the measured ones by 13% in the median and were mostly too high, most of all in the magnets Fe and FeSn, at 1.7 and 2.6 times the measured."}, "notes": ["BoltzTraP2 interpolated the bands from 1600 irreducible k-points. The sums over the Fermi surface are at 300 K, without spin–orbit coupling. The plasma frequency is Drude's, unscreened. All electrons are taken to have one mean free path λ, which isn't calculated. Correlations that make electrons heavier are left out."], "caution": "The crystal's structure or ground state is in some doubt; see the notes after the results.", "structure": {"cell": {"a": 3.494, "c": 17.779}, "sites": [["Ba", "1a", 0, 0, 0], ["Sc", "2g", 0, 0, 0.2276], ["Sc", "2g", 0, 0, 0.4095], ["Al", "1d", 0.5, 0.5, 0.5], ["Al", "2h", 0.5, 0.5, 0.1424], ["Al", "2h", 0.5, 0.5, 0.3185]], "relaxed_in": "r²SCAN", "starting_structure": "a guess, made by putting other elements into a known structure and scaling its cell"}, "values": {"plasma_frequency_eV": 3.17, "rms_fermi_velocity_1e5_m_per_s": 3.83, "resistivity_times_mean_free_path_1e-16_ohm_m2": 20.7, "lowest_plasma_frequency_eV": 1.68, "highest_plasma_frequency_eV": 3.7, "resistivity_times_mean_free_path_along_best_axis_1e-16_ohm_m2": 15.5, "resistivity_times_mean_free_path_along_worst_axis_1e-16_ohm_m2": 63.2}, "ground_state": {"method": "r²SCAN", "program": "dft", "energy_above_hull_meV_per_atom": 82, "magnetic_order": "none"}, "notes_on_the_results": {"notes": ["The plasma frequency is 3.70 eV in the ab plane and 1.68 along c, with a root mean square of 3.17. On their own k-mesh, these sums have 0.57 states per eV and atom at the Fermi level.", "The resistivity times λ is 15.5 × 10⁻¹⁶ Ω m² in the ab plane and 63.2 along c, with a harmonic mean of 20.7.", "The remaining notes are on the crystal's structure and ground state.", "The crystal's relaxation moved far from the starting structure."]}, "run_times": {"this_property": ["r²SCAN single point with band energies (10 atoms, 256 k-points, bands at 56 k-points): 17 s on 4 vCPUs (AMD EPYC).", "r²SCAN single point with band energies, 8 runs (10 atoms, 256 k-points): from 8 s (bands at 112 k-points) to 25 s (bands at 1,600 k-points) on 16 vCPUs (AMD EPYC), summing to 1.8 min.", "BoltzTraP2, band interpolation and Boltzmann transport, 5 runs (10 atoms, 9 bands): from 5 s (56 irreducible k-points) to 22 s (1,600 irreducible k-points) on 4 vCPUs (AMD EPYC), summing to 47 s.", "Together these used 32 vCPU-minutes."]}}